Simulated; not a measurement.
{"material": "P2₁/c LaTaO₄(100) on P4₂/mnm CoF₂(100)", "family": "junctions of semiconductors and insulators", "design": {"substrate": "CoF2", "film": "LaTaO4", "fit": 1}, "method": "One abrupt interface between two stoichiometric slabs in vacuum, at 0 K, with the film strained to the substrate. Indices are on the axes of each space group's standard setting. Each crystal was relaxed beforehand in r²SCAN+rVV10 in VASP. The learned potential PET-MAD ranked its faces and endings, and with D3 chose the arrangement, and but for magnetic metals and some other magnets set the film's thinning and inner displacements and each slab's far face, which DFT holds as they are. r²SCAN+rVV10 in our DFT code (PAW, 480 eV, dipole correction) relaxed up to 6 Å on each side of the interface, and the same atoms of each slab alone, for up to three pairs of endings. The values are those of the pair with the highest work of separation less the cost of its two cuts, which is the potential's less what the bare slabs gain in DFT. Band edges are those of the unstrained bulk crystals in HSE06, plus any spin–orbit shift from r²SCAN in VASP, lined up by the atoms' potentials in each slab's middle, and followed to the interface along any field there.", "check_against_measurements": {"summary": "The valence offsets were compared with published measurements on 103 pairs, whatever face was measured, and the conduction offsets on 40, many of them derived from measured gaps. They were 0.91 and 0.93 eV off (root mean square). Half of the valence offsets were within 0.38 eV, but 19 missed by over 1 eV, and the worst by 3.9 eV. Sorted afterwards, those with a face that is said to be made neutral by a partly filled plane, or with a warning of a field, did no better than predicting no change, and those with a gap of over 6 eV were about 1.2 eV off. The work and the dipole are unchecked. About a fifth of the library was added after this comparison: most of its magnets, ordered alloys and semimetals, every crystal of over 24 atoms, and those with Pr, Nd or a noble gas.", "properties": {"valence offset": {"bar": "missed, with a mean error in a change of 0.92 eV, against a bar of 0.35 and 1.76 for predicting no change", "least_change_taken_as_resolved": "0.95 eV"}, "conduction offset": {"bar": "missed, with a mean error in a change of 0.70 eV, against a bar of 0.35 and 1.42 for predicting no change", "least_change_taken_as_resolved": "0.95 eV"}}}, "warnings": ["HSE06 can miss a magnet's gap by over 1 eV. It makes those of iron(III)'s and chromium(III)'s oxides too wide, and those of manganese(II)'s compounds too narrow.", "Nothing tests how far the two crystals would react in time, or whether this interface could be grown. Other faces, endings or oxygen contents can give very different values."], "caution": "Some of these results are doubtful; see the notes after them.", "substrate": {"formula": "CoF2", "space_group": "P4_2/mnm", "lattice_lengths_A": [4.632, 4.632, 3.179], "face": "(100)", "cells_in_the_ending": 1, "outer_planes_before_relaxing": "F, Co at 0.9 Å, F at 1.8 Å, F at 2.3 Å", "on_the_relaxed_bare_face": "each element's outermost atom lies at a depth of 0.0 Å for F and 1.0 Å for Co", "space_group_note": "The group is that without the spins. The cell was relaxed in a magnetic order of lower symmetry.", "hse06_gap_eV": 4.97, "r2scan_rvv10_gap_without_spin_orbit_coupling_eV": 1.71, "spin_orbit_coupling_included": false, "bare_ionisation_energy_eV": 8.06, "bare_electron_affinity_eV": 3.09}, "film": {"formula": "LaTaO4", "space_group": "P2_1/c", "lattice_lengths_A": [7.617, 5.561, 7.799], "face": "(100)", "cells_in_the_ending": 1, "outer_planes_before_relaxing": "La₂O₂, O₂ at 0.3 Å, Ta₂O₂ at 1.6 Å, O₂ at 2.5 Å", "on_the_relaxed_bare_face": "each element's outermost atom lies at a depth of 0.0 Å for O, 0.6 Å for La and 1.4 Å for Ta", "note": "The lattice lengths are the unstrained crystal's, and the bare levels the strained film's.", "hse06_gap_eV": 5.0, "r2scan_rvv10_gap_without_spin_orbit_coupling_eV": 3.98, "spin_orbit_coupling_included": true, "bare_ionisation_energy_eV": 7.35, "bare_electron_affinity_eV": 2.35}, "fit": "1 cell of LaTaO₄(100) on 3 of CoF₂(100), with [010] along [01-1], in 44.2 Å² and 144 atoms; the film is strained by +2.4% and −0.5% in the plane and −0.7% along its normal", "values": {"valence_offset_eV": -0.17, "conduction_offset_eV": -0.13, "work_of_separation_J_per_m2": 0.99, "shortest_distance_across_A": 1.95, "interface_dipole_eV": -0.88, "alignment": "between types I and II, as the two conduction edges are nearly level"}, "standard_errors": {}, "definitions": {"valence_offset_eV": "The film's valence edge less the substrate's.", "conduction_offset_eV": "The film's conduction edge less the substrate's.", "work_of_separation_J_per_m2": "The energy to part the interface into two relaxed slabs, with the film still strained.", "shortest_distance_across_A": "The shortest distance between an atom of the substrate and one of the film.", "interface_dipole_eV": "How far joining raises the film's levels against the substrate's, from where a common vacuum level puts them."}, "search": ["the learned potential PET-MAD, with D3's dispersion, relaxed 32 placings, and has a work of separation of 0.99 J/m² for this one", "CoF₂ ends, before relaxing and in one cell of its face, in F, Co at 0.9 Å, F at 1.8 Å, F at 2.3 Å", "LaTaO₄ ends, before relaxing and in one cell of its face, in La₂O₂, O₂ at 0.3 Å, Ta₂O₂ at 1.6 Å, O₂ at 2.5 Å", "the potential has no spin, and was given Zn in place of Co"], "other_endings": [], "bonding": "shortest distance across 1.95 Å (O–Co, the film's atom first); contacts within 1.17 times their covalent radii and 0.7 Å of both atoms' shortest: O–Co 4.5 per nm² at 1.95–2.03 Å, La–F 6.8 per nm² at 2.42–2.56 Å, La–Co 2.3 per nm² at 3.20 Å", "magnetism": ["bulk CoF₂ is antiferromagnetic, with 2.7 µB on Co, which came lowest from 7 collinear starts in VASP's r²SCAN before it was relaxed; longer and non-collinear orders weren't tried, and the real crystal's may differ", "in our DFT code's spheres, which differ from VASP's, its magnetic atoms nearest the interface have 2.5 to 2.6 µB on Co, against 2.5 µB on Co at the bare face; inside the slab they have 2.6 µB on Co", "CoF₂'s cells are counted as magnetic ones, and its slab's moments needn't cancel", "with spins started as in the bulk, the joined cell has 0.0 µB, and its parts 0.0"], "moments_of_the_structures_atoms_bohr_magnetons": [-0.09, -2.53, -0.01, 0.02, 2.58, 0.02, -0.02, -2.58, -0.02, 0.02, 2.58, 0.02, -0.02, -2.58, -0.02, 0.02, 2.58, 0.02, -0.02, -2.57, -0.04, 0.03, 2.54, 0.06, -0.09, -2.53, -0.01, 0.02, 2.58, 0.02, -0.02, -2.58, -0.02, 0.02, 2.58, 0.02, -0.02, -2.58, -0.02, 0.02, 2.58, 0.03, -0.02, -2.58, -0.02, 0.02, 2.59, 0.08, -0.09, -2.53, -0.01, 0.02, 2.58, 0.02, -0.02, -2.58, -0.02, 0.02, 2.58, 0.02, -0.02, -2.58, -0.02, 0.02, 2.58, 0.02, -0.02, -2.56, -0.03, 0.02, 2.49, 0.09, 0.0, 0.0, -0.0, -0.0, 0.0, 0.0, -0.0, 0.0, 0.0, 0.0, -0.0, 0.0, -0.0, -0.0, -0.0, 0.0, -0.0, -0.0, 0.0, 0.0, -0.0, 0.0, -0.0, 0.0, 0.0, 0.0, -0.0, 0.0, -0.0, 0.0, 0.0, 0.0, 0.0, 0.0, 0.0, 0.0, 0.0, 0.0, 0.0, 0.0, 0.0, 0.0, 0.0, 0.0, 0.0, 0.0, 0.0, 0.0, 0.0, 0.0, -0.0, 0.0, 0.0, 0.0, 0.0, 0.0, 0.0, -0.0, 0.0, 0.0, 0.0, 0.0, 0.0, -0.0, 0.0, 0.0, 0.0, 0.0, 0.0, 0.0, 0.06, 0.05], "structure": {"cell_A": [[3.179, 4.632, 0.0], [-6.358, 4.632, 0.0], [0.0, 0.0, 53.76]], "symbols": "F Co F F Co F F Co F F Co F F Co F F Co F F Co F F Co F F Co F F Co F F Co F F Co F F Co F F Co F F Co F F Co F F Co F F Co F F Co F F Co F F Co F F Co F F Co F F Co F O O La La O O Ta Ta O O O O O O O O Ta Ta O O La La O O O O La La O O Ta Ta O O O O O O O O Ta Ta O O La La O O O O La La O O Ta Ta O O O O O O O O Ta Ta O O La La O O", "substrate_atoms": 72, "positions_from_the_learned_potential_A": [[-3.18, 6.33, 6.88], [-1.59, 6.9, 7.83], [-3.18, 7.96, 8.71], [-1.59, 5.59, 9.33], [-0.0, 0.0, 10.21], [-4.77, 3.7, 11.11], [-3.18, 6.02, 11.64], [-1.59, 6.95, 12.55], [-3.18, 7.86, 13.46], [-1.59, 5.54, 13.95], [-3.18, 9.26, 14.86], [-4.77, 3.72, 15.77], [-3.18, 6.04, 16.27], [-1.59, 6.95, 17.18], [-3.18, 7.86, 18.09], [-1.59, 5.54, 18.59], [0.0, 0.0, 19.5], [-4.73, 3.69, 20.41], [-3.13, 6.0, 21.03], [-1.66, 7.13, 21.97], [-3.25, 8.09, 22.7], [-1.69, 5.78, 23.46], [-3.1, 4.4, 24.47], [-1.78, 8.16, 24.93], [-0.0, 1.7, 6.88], [-4.77, 6.9, 7.83], [-0.0, 3.33, 8.71], [-4.77, 5.59, 9.33], [-0.0, 4.63, 10.21], [1.59, 3.7, 11.11], [0.0, 1.39, 11.64], [-4.77, 6.95, 12.55], [-0.0, 3.23, 13.46], [-4.77, 5.54, 13.95], [-0.0, 4.63, 14.86], [1.59, 3.72, 15.77], [0.0, 1.41, 16.27], [-4.77, 6.95, 17.18], [-0.0, 3.23, 18.09], [-4.77, 5.54, 18.59], [-0.0, 4.63, 19.5], [1.59, 3.67, 20.37], [0.03, 1.27, 21.0], [-4.7, 6.88, 21.87], [0.0, 3.26, 22.38], [-4.73, 5.69, 23.56], [-0.05, 0.23, 24.33], [1.38, 3.77, 24.64], [-0.0, 6.33, 6.88], [-1.59, 2.27, 7.83], [-3.18, 3.33, 8.71], [1.59, 5.59, 9.33], [-3.18, 4.63, 10.21], [-1.59, 3.7, 11.11], [0.0, 6.02, 11.64], [-1.59, 2.32, 12.55], [-3.18, 3.23, 13.46], [1.59, 5.54, 13.95], [-3.18, 4.63, 14.86], [-1.59, 3.72, 15.77], [0.0, 6.04, 16.27], [-1.59, 2.32, 17.18], [-3.18, 3.23, 18.09], [1.59, 5.54, 18.59], [-3.18, 4.63, 19.5], [-1.62, 3.67, 20.33], [-0.07, 5.89, 21.17], [-1.61, 2.29, 21.7], [-3.15, 3.35, 22.8], [-1.59, 1.27, 23.41], [-0.01, 4.77, 23.5], [-1.11, 3.74, 24.83], [-3.02, 5.48, 46.83], [1.75, 5.34, 46.88], [-2.41, 3.21, 46.06], [-5.53, 5.61, 46.22], [-1.59, 7.98, 46.52], [-0.14, 3.21, 46.55], [-2.37, 6.63, 45.46], [0.89, 4.4, 45.49], [-4.15, 7.49, 45.38], [-0.51, 5.81, 45.38], [-0.9, 0.96, 44.42], [-2.96, 4.9, 44.37], [-1.98, 7.64, 43.72], [0.09, 3.66, 43.75], [-5.06, 5.75, 42.82], [-2.41, 2.69, 42.86], [-0.48, 1.98, 42.81], [-3.79, 4.13, 42.8], [2.03, 5.31, 41.55], [-2.8, 5.19, 41.53], [-0.42, 5.41, 41.51], [-3.73, 7.55, 41.51], [0.12, 3.03, 41.21], [-1.37, 7.82, 41.2], [-4.3, 6.49, 39.48], [0.36, 6.33, 39.49], [-3.76, 4.11, 39.19], [-0.46, 1.96, 39.18], [-3.02, 8.84, 39.14], [-1.38, 4.31, 39.15], [-3.72, 7.57, 37.89], [-0.44, 5.4, 37.89], [0.87, 3.75, 37.89], [-1.77, 6.82, 37.87], [-2.12, 1.87, 37.03], [-4.25, 5.78, 37.02], [-3.29, 8.55, 36.24], [-1.17, 4.64, 36.25], [0.07, 2.03, 35.38], [-3.65, 3.59, 35.41], [-1.69, 2.84, 35.39], [-4.98, 5.01, 35.39], [0.8, 6.21, 34.14], [-4.03, 6.09, 34.12], [-1.65, 6.3, 34.09], [1.4, 3.81, 34.1], [-1.11, 3.92, 33.79], [-2.6, 8.71, 33.79], [0.83, 2.75, 32.06], [-0.87, 7.22, 32.07], [-4.99, 5.0, 31.77], [-1.69, 2.86, 31.77], [2.1, 5.1, 31.73], [-2.61, 5.21, 31.74], [1.42, 3.81, 30.46], [-1.64, 6.28, 30.46], [-0.34, 4.67, 30.51], [-3.02, 7.7, 30.46], [-3.35, 2.8, 29.66], [0.8, 2.04, 29.69], [1.82, 4.8, 28.8], [-2.36, 5.52, 28.82], [-1.12, 2.99, 27.92], [-4.91, 4.41, 28.11], [-2.9, 3.68, 27.94], [0.21, 1.23, 27.97], [-0.4, 6.86, 26.93], [1.3, 2.43, 27.01], [-2.78, 7.18, 26.85], [0.3, 4.56, 26.7], [-2.77, 4.86, 26.34], [-0.52, 0.49, 26.32]], "relaxed_positions_A": [[-3.18, 6.33, 6.88], [-1.59, 6.9, 7.83], [-3.18, 7.96, 8.71], [-1.59, 5.59, 9.33], [-0.0, 0.0, 10.21], [-4.77, 3.7, 11.11], [-3.18, 6.02, 11.64], [-1.59, 6.95, 12.55], [-3.18, 7.86, 13.46], [-1.59, 5.54, 13.95], [-3.18, 9.26, 14.86], [-4.77, 3.72, 15.77], [-3.18, 6.04, 16.27], [-1.59, 6.95, 17.18], [-3.18, 7.86, 18.09], [-1.59, 5.54, 18.59], [0.0, 0.0, 19.5], [-4.75, 3.68, 20.36], [-3.16, 6.01, 20.97], [-1.65, 7.1, 21.91], [-3.23, 8.09, 22.66], [-1.77, 5.75, 23.37], [-3.13, 4.46, 24.44], [-1.75, 8.14, 24.9], [-0.0, 1.7, 6.88], [-4.77, 6.9, 7.83], [-0.0, 3.33, 8.71], [-4.77, 5.59, 9.33], [-0.0, 4.63, 10.21], [1.59, 3.7, 11.11], [0.0, 1.39, 11.64], [-4.77, 6.95, 12.55], [0.0, 3.23, 13.46], [-4.77, 5.54, 13.95], [0.0, 4.63, 14.86], [1.59, 3.72, 15.77], [0.0, 1.41, 16.27], [-4.77, 6.95, 17.18], [0.0, 3.23, 18.09], [-4.77, 5.54, 18.59], [0.0, 4.63, 19.5], [1.6, 3.66, 20.35], [0.01, 1.29, 20.99], [-4.72, 6.9, 21.89], [0.01, 3.3, 22.37], [-4.74, 5.65, 23.52], [-0.08, 0.15, 24.32], [1.34, 3.75, 24.56], [-0.0, 6.33, 6.88], [-1.59, 2.27, 7.83], [-3.18, 3.33, 8.71], [1.59, 5.59, 9.33], [-3.18, 4.63, 10.21], [-1.59, 3.7, 11.11], [0.0, 6.02, 11.64], [-1.59, 2.32, 12.55], [-3.18, 3.23, 13.46], [1.59, 5.54, 13.95], [-3.18, 4.63, 14.86], [-1.59, 3.72, 15.77], [0.0, 6.04, 16.27], [-1.59, 2.32, 17.18], [-3.18, 3.23, 18.09], [1.59, 5.54, 18.59], [-3.18, 4.63, 19.5], [-1.61, 3.66, 20.31], [-0.07, 5.9, 21.12], [-1.62, 2.33, 21.75], [-3.18, 3.35, 22.72], [-1.61, 1.28, 23.42], [-0.07, 4.8, 23.55], [-1.16, 3.75, 24.78], [-2.98, 5.45, 46.81], [1.79, 5.31, 46.86], [-2.38, 3.19, 46.04], [-5.5, 5.58, 46.2], [-1.56, 7.96, 46.5], [-0.1, 3.18, 46.53], [-2.34, 6.6, 45.44], [0.92, 4.38, 45.46], [-4.11, 7.47, 45.35], [-0.47, 5.79, 45.36], [-0.86, 0.93, 44.4], [-2.92, 4.87, 44.35], [-1.94, 7.61, 43.7], [0.12, 3.64, 43.72], [-5.03, 5.72, 42.8], [-2.38, 2.66, 42.84], [-0.45, 1.96, 42.79], [-3.76, 4.1, 42.77], [2.06, 5.29, 41.53], [-2.76, 5.17, 41.51], [-0.39, 5.38, 41.49], [-3.69, 7.52, 41.49], [0.16, 3.0, 41.19], [-1.33, 7.79, 41.18], [-4.26, 6.46, 39.46], [0.4, 6.3, 39.47], [-3.72, 4.08, 39.17], [-0.42, 1.94, 39.16], [-2.99, 8.81, 39.12], [-1.35, 4.29, 39.13], [-3.69, 7.54, 37.87], [-0.4, 5.38, 37.87], [0.91, 3.73, 37.87], [-1.74, 6.79, 37.85], [-2.09, 1.84, 37.01], [-4.22, 5.76, 37.0], [-3.25, 8.52, 36.22], [-1.13, 4.61, 36.22], [0.11, 2.0, 35.36], [-3.61, 3.56, 35.39], [-1.65, 2.82, 35.37], [-4.94, 4.98, 35.37], [0.83, 6.18, 34.12], [-3.99, 6.06, 34.1], [-1.62, 6.28, 34.07], [1.44, 3.79, 34.07], [-1.07, 3.9, 33.77], [-2.56, 8.69, 33.77], [0.86, 2.72, 32.04], [-0.83, 7.2, 32.05], [-4.95, 4.98, 31.75], [-1.65, 2.83, 31.74], [2.14, 5.07, 31.71], [-2.58, 5.18, 31.71], [1.48, 3.77, 30.46], [-1.58, 6.24, 30.46], [-0.3, 4.66, 30.48], [-3.0, 7.66, 30.42], [-3.32, 2.8, 29.63], [0.81, 2.02, 29.65], [1.84, 4.75, 28.76], [-2.3, 5.5, 28.79], [-1.11, 2.95, 27.88], [-4.88, 4.42, 28.09], [-2.91, 3.7, 27.92], [0.2, 1.24, 27.94], [-0.39, 6.86, 26.91], [1.29, 2.39, 26.93], [-2.77, 7.19, 26.88], [0.3, 4.55, 26.72], [-2.77, 4.86, 26.31], [-0.51, 0.41, 26.29]], "largest_force_eV_per_A": 0.058}, "notes_on_the_results": {"warnings": ["CoF₂'s d shells can be filled in several ways of nearly equal energy, and no lower one was sought, in the bulk or in a slab. Its gap and the work are less sure for that."]}, "run_times": ["structure search with the learned potential PET-MAD and D3 (144 atoms): 475 s on 16 vCPUs (AMD EPYC).", "r²SCAN+rVV10 potentials and edges of a bulk crystal in our DFT code, 2 runs (6 to 24 atoms): 6 to 8 s each on 16 vCPUs (AMD EPYC).", "HSE06 band edges of a bulk crystal in our DFT code (6 atoms): 8 s on 16 vCPUs (AMD EPYC).", "HSE06 band edges of a bulk crystal in our DFT code (24 atoms): 14 s on 60 vCPUs (AMD EPYC).", "r²SCAN+rVV10 relaxation of a slab in our DFT code, 3 runs (72 to 144 atoms): 57 to 2,877 s each on 16 vCPUs (AMD EPYC, Intel Xeon).", "r²SCAN+rVV10 single point of a slab in our DFT code (144 atoms): 557 s on 60 vCPUs (Intel Xeon).", "r²SCAN+rVV10 single point of a slab in our DFT code, 2 runs (72 atoms): 39 to 206 s each on 16 vCPUs (AMD EPYC)."]}